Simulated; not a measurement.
{"formula": "Ni3Sb5Te", "space_group": "P2/m", "property": "plasma frequency and Fermi velocity", "method": {"name": "r²SCAN", "program": "The DFT code and BoltzTraP2 26.3.1", "known_error": "In our tests on 28 metals, its plasma frequencies missed the measured ones by 13% in the median and were mostly too high, most of all in the magnets Fe and FeSn, at 1.7 and 2.6 times the measured."}, "notes": ["BoltzTraP2 interpolated the bands from 8376 irreducible k-points. The sums over the Fermi surface are at 300 K, without spin–orbit coupling. The plasma frequency is Drude's, unscreened. All electrons are taken to have one mean free path λ, which isn't calculated. Correlations that make electrons heavier are left out."], "values": {"plasma_frequency_eV": 3.89, "rms_fermi_velocity_1e5_m_per_s": 5.57, "resistivity_times_mean_free_path_1e-16_ohm_m2": 19.1, "lowest_plasma_frequency_eV": 3.48, "highest_plasma_frequency_eV": 4.45, "resistivity_times_mean_free_path_along_best_axis_1e-16_ohm_m2": 14.9, "resistivity_times_mean_free_path_along_worst_axis_1e-16_ohm_m2": 23.4}, "structure": {"cell": {"a": 6.289, "b": 3.897, "c": 15.728, "beta": 90.13}, "sites": [["Ni", "1a", 0, 0, 0], ["Ni", "1h", 0.5, 0.5, 0.5], ["Ni", "2m", 0.0008, 0, 0.3332], ["Ni", "2n", 0.4981, 0.5, 0.8323], ["Sb", "2m", 0.361, 0, 0.591], ["Sb", "2m", 0.3619, 0, 0.9275], ["Sb", "2m", 0.3643, 0, 0.2615], ["Sb", "2n", 0.1401, 0.5, 0.4268], ["Sb", "2n", 0.1452, 0.5, 0.0913], ["Te", "2n", 0.1357, 0.5, 0.7606]], "relaxed_in": "r²SCAN", "starting_structure": "a guess, made by putting other elements into another crystal's structure, and relaxing or resizing it with learned potentials"}, "ground_state": {"method": "r²SCAN", "program": "dft", "energy_above_hull_meV_per_atom": 7, "magnetic_order": "none"}, "notes_on_the_results": {"notes": ["The plasma frequency is 4.45 eV along b, 3.68 at 21° from [101] and 3.48 at 25° from [10−1], with a root mean square of 3.89. On their own k-mesh, these sums have 0.40 states per eV and atom at the Fermi level.", "The resistivity times λ is 14.9 × 10⁻¹⁶ Ω m² along b, 21.2 at 20° from [101] and 23.4 at 27° from [10−1], with a harmonic mean of 19.1."]}, "run_times": {"this_property": ["r²SCAN single point with band energies, 25 runs (18 atoms, 120 k-points): from 44 s (bands at 143 k-points) to 3.7 min (bands at 538 k-points) on 16 vCPUs (Intel Xeon), summing to 61 min.", "BoltzTraP2, band interpolation and Boltzmann transport, 5 runs (18 atoms): from 3 s (12 bands, 59 irreducible k-points) to 46 s (13 bands, 2,958 irreducible k-points) on 4 vCPUs (AMD EPYC), summing to 66 s.", "BoltzTraP2, band interpolation and Boltzmann transport (18 atoms, 13 bands, 8,376 irreducible k-points): 2.8 min on 32 vCPUs (AMD EPYC).", "Together these used 18 vCPU-hours."]}}